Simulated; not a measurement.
{"formula": "Sc4Rh3Au", "space_group": "P4/mmm", "property": "orbital make-up of the electronic states", "method": {"name": "r²SCAN, with Löwdin's projections of the states", "program": "our DFT code", "known_error": "In our tests on 61 crystals, our DFT code and VASP agreed within 0.05 eV on a centre and 1 point on a share nine times in ten, but another choice of orbitals often changes a share by 10 to 60% of itself, and typically moves a centre by 0.1 eV, or by 0.3 for an early metal's d and 0.7 for a metal's p."}, "notes": ["Our DFT code projects the states on free atoms' orbitals, made orthogonal by Löwdin's method, and our own script averages over energy, so counts and shares are approximate.", "A shell's centre is the mean energy of the middle 80% of its filled states, over all its element's atoms, and its marks are the means around their 10% and 90% points. Its count includes its share of the bonds, so a formally empty shell has one too.", "Energies are from the Fermi level, and states are counted down to −12 eV, or −17 for Sc 3d. A shell may have gaps between its marks, so its centre is a mean and needn't be a level. Weight in a distant band can pull a mark far out, and the centre too.", "Densities of states are of both spins, and are converged to about 5%, except beside narrow peaks and in dips. Those at the Fermi level are averaged over about 0.1 eV, so beside a steep edge they take in its tail.", "The rest of the states lies in shells that aren't named, such as most elements' outer s, or in no orbital, as between the atoms. Most metals' empty p shells aren't projected on, so their neighbours' counts and shares take in part of that weight.", "The d shell of Sc is wide enough to take in part of the neighbours' states, so its weight in the filled states and at the Fermi level can be too high.", "These states are calculated without spin–orbit coupling, which would split Au 5d."], "structure": {"cell": {"a": 3.199, "c": 13.504}, "sites": [["Sc", "2g", 0, 0, 0.1203], ["Sc", "2g", 0, 0, 0.362], ["Rh", "1c", 0.5, 0.5, 0], ["Rh", "2h", 0.5, 0.5, 0.2424], ["Au", "1d", 0.5, 0.5, 0.5]], "relaxed_in": "r²SCAN", "starting_structure": "a guess, made by putting other elements into another crystal's structure, and relaxing or resizing it with learned potentials"}, "values": {"filled_shells": {"Sc 3d": {"electrons_per_atom": 1.8, "centre_eV": -2.55, "lower_mark_eV": -4.7, "upper_mark_eV": -0.5}, "Rh 4d": {"electrons_per_atom": 8.4, "centre_eV": -2.85, "lower_mark_eV": -4.0, "upper_mark_eV": -1.7}, "Au 5d": {"electrons_per_atom": 9.6, "centre_eV": -5.34, "lower_mark_eV": -6.1, "upper_mark_eV": -4.0}}, "states_at_the_fermi_level_per_eV_per_atom": 0.38, "mean_states_per_eV_per_atom_in_ranges_from_the_fermi_level": {"−1.5 to 0 eV": 0.43, "−0.3 to 0 eV": 0.43, "0 to 0.3 eV": 0.42, "0 to 1.5 eV": 0.84}, "shares_at_the_fermi_level_percent": {"Sc 3d": 46, "Rh 4d": 20, "Au 5d": 3, "the rest": 31}, "states_at_the_fermi_level_per_eV_per_atom_of_its_element": {"Sc 3d": 0.35, "Rh 4d": 0.2, "Au 5d": 0.095}}, "ground_state": {"method": "r²SCAN", "program": "our DFT code", "energy_above_hull_meV_per_atom": 15, "magnetic_order": "none"}, "notes_on_the_results": {"notes": ["Within 1.5 eV of the Fermi level the density of states, per eV and atom and averaged over about 0.1 eV, is highest (1.21) at the upper end of that range. Within 1.5 eV of the Fermi level it is lowest (0.38) at the Fermi level."]}, "run_times": {"this_property": ["Our DFT code, r²SCAN single point with density of states (8 atoms, 363 k-points, 2,205-point k-mesh for the density of states): 13 s on 16 vCPUs (AMD EPYC)."]}}